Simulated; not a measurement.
{"formula": "ZrO(SO4)", "space_group": "Pnma", "property": "lattice thermal conductivity", "of": {"temperature_K": 300}, "method": {"name": "harmonic phonons by finite displacements in r²SCAN", "program": "Our DFT code for the forces and phonopy 4.13 for the interpolation, with our own scripts for the force constants and sums", "known_error": "In our tests of r²SCAN, 11 of 136 crystals with a measured structure had an imaginary mode, and in 7 crystals whose lowest mode was at 20i to 73i cm⁻¹, VASP's lay within 9 cm⁻¹ of it."}, "notes": ["Wavevectors q are in the reciprocal axes of the conventional cell.", "The remaining notes are on the crystal's structure and ground state.", "The gap in r²SCAN is typically 20 to 30% too narrow, by our tests."], "caution": "Some of these results are doubtful; see the notes after them.", "values": {"conductivity_W_per_m_K": null}, "structure": {"cell": {"a": 11.675, "b": 5.563, "c": 6.964}, "sites": [["Zr", "4c", 0.0607, 0.25, 0.1618], ["S", "4c", 0.3462, 0.25, 0.9733], ["O", "4a", 0, 0, 0], ["O", "4c", 0.2253, 0.25, 0.0348], ["O", "4c", 0.4182, 0.25, 0.1476], ["O", "8d", 0.1318, 0.532, 0.3618]], "relaxed_in": "r²SCAN", "starting_structure": "a guess, made by putting other elements into another crystal's structure, and relaxing or resizing it with learned potentials"}, "ground_state": {"method": "r²SCAN", "program": "our DFT code", "energy_above_hull_meV_per_atom": 4, "magnetic_order": "none"}, "notes_on_the_results": {"notes": ["No conductivity was calculated, since the Boltzmann equation needs every phonon to be real.", "There are imaginary modes at 4 of the 8 wavevectors that were calculated. The lowest calculated mode is 60i cm⁻¹ at q = (1/2, 0, 1/2). It has 99% of its kinetic energy on O. O moves furthest. So the crystal would distort at 0 K, unless zero-point motion prevents it. Heat can make such a structure stable, which harmonic phonons can't show."]}, "run_times": {"this_property": ["Our DFT code, r²SCAN single point (28 atoms, 32 k-points): 21 s on 4 vCPUs (AMD EPYC).", "Our DFT code, r²SCAN single point, 112 runs: from 9 s (28 atoms, 32 k-points) to 30 s (56 atoms, 16 k-points) on 16 vCPUs, summing to 32 min.", "Our DFT code, r²SCAN DFPT permittivity and Born charges with their ground state (28 atoms, 24 k-points, further k-points of its own for the field's response): 24 s on 16 vCPUs (AMD EPYC).", "phonopy, phonon spectrum and thermal properties from given force constants (28 atoms): 8 s on 4 vCPUs (AMD EPYC).", "phonopy, phonon density of states from given force constants (28 atoms): 4 s on 4 vCPUs (AMD EPYC).", "Together these used 8.5 vCPU-hours."]}}